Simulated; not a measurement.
{"series": "Adsorption of compounds of Al on bare monoclinic ZrO₂(-111), beyond DFT", "what_changes": "the ligands", "about": "These values are gathered from the members' own records, and the series may have further members that aren't given here. A pair of members is compared in the methods that have both. The methods disagree on it if two put it in opposite orders, each by more than any stated margin, and it's otherwise too close to tell if one is within that margin. Signs are counted likewise. A percentage is null where the mean size is within the margin. Agreement between methods doesn't show that they're right.", "quantities": [{"quantity": "adsorption energy, in eV", "methods_and_checks": ["Plane-wave PAW DFT, with one adsorbate in a periodic slab's cell. A learned potential proposed the poses, r²SCAN+rVV10 relaxed the best, and the other functionals took its lowest structure, which they relaxed again on metals and left as it was elsewhere, so another form may be lower in them. Each value is for the lowest structure found in which the adsorbate stays whole, counted from the clean slab and the free adsorbate, and is negative for binding. A member that reacted in every start, or in effect in its lowest structure, is missing. Reactions weren't searched for and no barrier was calculated, so a member with no remark on a lower product may be only metastable too. Members can also differ in their cell, as each one's coverage shows, and unlike surfaces in their slab's thickness and in how fully they're ended. The methods beyond DFT are single points on r²SCAN+rVV10's structures. The RPA takes the whole slab and PBEsol's orbitals, and rSE adds renormalised single excitations. A CCSD(T)-corrected value is RPA+rSE's on the slab, or failing that r²SCAN+rVV10's, plus CCSD(T)'s difference from it on a capped cluster."], "members": [{"member": "AlCl3", "note": "0.8 per nm²; Al bonded to the surface's O at 1.74 Å; counted from the monomer, though its vapour can be largely dimers; the search also met a lower product of a reaction, at -3.55 eV in r²SCAN+rVV10; in r²SCAN+rVV10 its class is unchecked against measurements; in RPA+rSE its class is unchecked against measurements", "RPA+rSE": -3.39, "RPA": -3.28, "r²SCAN+rVV10": -3.5, "rev-vdW-DF2": -3.09, "RPBE-D3": -2.88, "HSE06-D3": -3.73, "ωB97M-V": -3.61}, {"member": "AlMe2Cl", "note": "0.8 per nm²; Al bonded to the surface's O at 1.76 Å; counted from the monomer, though its vapour can be largely dimers; in r²SCAN+rVV10 its class is unchecked against measurements; in RPA+rSE its class is unchecked against measurements", "RPA+rSE": -2.73, "RPA": -2.58, "r²SCAN+rVV10": -2.84, "rev-vdW-DF2": -2.45, "RPBE-D3": -2.28, "HSE06-D3": -3.02, "ωB97M-V": -2.92}], "agreement": {"margin": 0.05, "all methods": {"on_each_member's_sign": {"agree": 2, "disagree": 0}, "on_each_pair's_order": {"agree": 1, "disagree": 0}}, "RPA against RPA+rSE": {"on_each_member's_sign": {"agree": 2, "disagree": 0}, "on_each_pair's_order": {"agree": 1, "disagree": 0}, "mean_difference": 0.13, "mean_absolute_difference_as_percent_of_the_mean_size": 4.2, "mean_absolute_difference_in_changes_between_members_as_percent_of_their_mean_size": 6.1}, "r²SCAN+rVV10 against RPA+rSE": {"on_each_member's_sign": {"agree": 2, "disagree": 0}, "on_each_pair's_order": {"agree": 1, "disagree": 0}, "mean_difference": -0.11, "mean_absolute_difference_as_percent_of_the_mean_size": 3.6, "mean_absolute_difference_in_changes_between_members_as_percent_of_their_mean_size": 0.0}, "rev-vdW-DF2 against RPA+rSE": {"on_each_member's_sign": {"agree": 2, "disagree": 0}, "on_each_pair's_order": {"agree": 1, "disagree": 0}, "mean_difference": 0.29, "mean_absolute_difference_as_percent_of_the_mean_size": 9.5, "mean_absolute_difference_in_changes_between_members_as_percent_of_their_mean_size": 3.0}, "RPBE-D3 against RPA+rSE": {"on_each_member's_sign": {"agree": 2, "disagree": 0}, "on_each_pair's_order": {"agree": 1, "disagree": 0}, "mean_difference": 0.48, "mean_absolute_difference_as_percent_of_the_mean_size": 15.7, "mean_absolute_difference_in_changes_between_members_as_percent_of_their_mean_size": 9.1}, "HSE06-D3 against RPA+rSE": {"on_each_member's_sign": {"agree": 2, "disagree": 0}, "on_each_pair's_order": {"agree": 1, "disagree": 0}, "mean_difference": -0.315, "mean_absolute_difference_as_percent_of_the_mean_size": 10.3, "mean_absolute_difference_in_changes_between_members_as_percent_of_their_mean_size": 7.6}, "ωB97M-V against RPA+rSE": {"on_each_member's_sign": {"agree": 2, "disagree": 0}, "on_each_pair's_order": {"agree": 1, "disagree": 0}, "mean_difference": -0.205, "mean_absolute_difference_as_percent_of_the_mean_size": 6.7, "mean_absolute_difference_in_changes_between_members_as_percent_of_their_mean_size": 4.5}}}]}